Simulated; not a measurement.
{"formula": "Y3PO3", "space_group": "C2/m", "property": "elastic stiffness", "method": {"name": "r²SCAN, from the stresses under strains of about 1% with the atoms relaxed, at 0 K", "program": "dft", "known_error": "In our tests of r²SCAN on semiconductors and insulators without moments, the bulk modulus was typically 6% from the measured one (167 crystals), and the shear modulus 4%, mostly too high (57)."}, "notes": ["The constants are the independent ones, in Voigt's notation, with x along a and y in the plane of a and b.", "The first three moduli are a polycrystal's, as Hill's means of Reuss's and Voigt's bounds, and they give the sound speeds and the Debye temperature. The hydrostatic bulk modulus is a single crystal's, in the limit of zero pressure. The minimum conductivity is Cahill's estimate of what vibrations alone would carry in the same solid fully disordered, at high temperature, and isn't the crystal's.", "An elastically stable crystal can still have unstable vibrations.", "The remaining notes are on the crystal's structure and ground state.", "The gap in r²SCAN is typically 20 to 30% too narrow, by our tests."], "values": {"bulk_modulus_GPa": 109, "shear_modulus_GPa": 37.2, "young_modulus_GPa": 100, "poisson_ratio": 0.35, "elastically_stable": true, "elastic_constants_GPa": {"C11": 183, "C12": 74.3, "C13": 95.5, "C22": 215, "C23": 59.5, "C33": 148, "C44": 28.7, "C55": 49.3, "C66": 28.9, "C15": -15.1, "C25": 7.0, "C35": 26.8, "C46": 7.4}, "density_g_per_cm3": 4.79, "hydrostatic_bulk_modulus_GPa": 106, "bulk_modulus_bounds_GPa": [106, 112], "shear_modulus_bounds_GPa": [32.0, 42.5], "universal_anisotropy_index": 1.7, "bulk_over_shear_modulus": 2.92, "young_moduli_along_x_y_z_GPa": [92.0, 179, 72.7], "linear_compressibilities_along_x_y_z_per_TPa": [1.34, 2.83, 5.27], "longitudinal_sound_speed_km_per_s": 5.75, "transverse_sound_speed_km_per_s": 2.79, "mean_sound_speed_km_per_s": 3.13, "debye_temperature_K": 362, "minimum_lattice_thermal_conductivity_W_per_m_K": 0.95}, "structure": {"cell": {"a": 12.798, "b": 3.699, "c": 11.544, "beta": 118.67}, "sites": [["Y", "4i", 0.1129, 0, 0.4425], ["Y", "4i", 0.1256, 0, 0.8896], ["Y", "4i", 0.3299, 0, 0.785], ["P", "4i", 0.3815, 0, 0.316], ["O", "4i", 0.0675, 0, 0.201], ["O", "4i", 0.3104, 0, 0.5883], ["O", "4i", 0.3357, 0, 0.9853]], "relaxed_in": "r²SCAN", "starting_structure": "a guess, made by putting other elements into a known structure and scaling its cell"}, "ground_state": {"method": "r²SCAN", "program": "dft", "energy_above_hull_meV_per_atom": 99, "magnetic_order": "none"}, "run_times": {"this_property": ["r²SCAN relaxation in a fixed cell for the elastic constants, 9 runs (14 atoms, 108 k-points): from 11 s (5 steps) to 32 s (6 steps) on 16 vCPUs, summing to 2.5 min."]}}